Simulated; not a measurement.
{"series": "Wet etching by HF₂⁻, with 4 further water molecules: SiF₃ bound to SiH₃ through a bridge", "what_changes": "the bridge", "about": "These values are gathered from the members' own records, and the series may have further members that aren't given here. A pair of members is compared in the methods that have both. The methods disagree on it if two put it in opposite orders, each by more than any stated margin, and it's otherwise too close to tell if one is within that margin. Signs are counted likewise. A percentage is null where the mean size is within the margin. Agreement between methods doesn't show that they're right.", "quantities": [{"quantity": "the free-energy barrier at 25 °C, in kJ/mol, as the largest rise from the separate reactants, their complex or an intermediate", "methods_and_checks": ["Each cluster is a free molecule, whose name gives the bond that breaks after a dash, or as atoms 1 and 2 of its SMILES, and one step's rate isn't a film's etch rate. The functionals' values are def2-TZVPD single points by PySCF 2.15.1, in SMD water unless another continuum is named, on B3LYP-D4's structures, which a learned potential proposed, and with B3LYP-D4's vibrations. Any CCSD(T) is Psi4 1.11's DLPNO, with MP2's correction to the basis limit and ωB97M-V's solvation. The separate reactants are the cluster alone, and the etchant with its waters, each at 1 mol/L but for water, which is pure. Every method's barrier is along the path whose top is the lowest found by ωB97M-V, though it may start from a minimum beside that path, and every method's highest free energy is on that same path, which needn't be the lowest by the other methods. These calculations missed their check against measurements. ωB97M-V's barriers are 13 kJ/mol (17%) off on average for molecules in water, and order 49 of 53 clearly different pairs rightly, but its differences are about as far off as the measured ones are large. Against films' etch rates it's 27 kJ/mol (30%) off for Si, Ge and their compounds, and 44 (54%) too low for metals' oxides. It orders only 24 of 35 clear pairs of films rightly, and wrongly makes nitride faster than silica in dilute HF, and Ge slower than Si in H₂O₂."], "members": [{"member": "SiF₃–OSiH₃", "note": "Associative.", "ωB97M-V": 33.1, "PBE0-D3(BJ)": 37.5, "r²SCAN-D4": 31.0, "LC-ωPBE-D3(BJ)": 40.5, "ωB97M-V in C-PCM": 33.4}, {"member": "SiF₃–NHSiH₃", "note": "Associative. Its record lists a doubt.", "ωB97M-V": 33.3, "PBE0-D3(BJ)": 34.6, "r²SCAN-D4": 29.1, "LC-ωPBE-D3(BJ)": 36.4, "ωB97M-V in C-PCM": 31.6}, {"member": "SiF₃–N(SiH₃)₂", "note": "Associative.", "ωB97M-V": 31.0, "PBE0-D3(BJ)": 37.9, "r²SCAN-D4": 29.5, "LC-ωPBE-D3(BJ)": 37.3, "ωB97M-V in C-PCM": 34.0}], "agreement": {"margin": 4.0, "all methods": {"on_each_member's_sign": {"agree": 3, "disagree": 0}, "on_each_pair's_order": {"agree": 0, "disagree": 0, "too_close_to_tell": 3}}, "PBE0-D3(BJ) against ωB97M-V": {"on_each_member's_sign": {"agree": 3, "disagree": 0}, "on_each_pair's_order": {"agree": 0, "disagree": 0, "too_close_to_tell": 3}, "mean_difference": 4.2, "mean_absolute_difference_as_percent_of_the_mean_size": 12.9, "mean_absolute_difference_in_changes_between_members_as_percent_of_their_mean_size": null}, "r²SCAN-D4 against ωB97M-V": {"on_each_member's_sign": {"agree": 3, "disagree": 0}, "on_each_pair's_order": {"agree": 0, "disagree": 0, "too_close_to_tell": 3}, "mean_difference": -2.6, "mean_absolute_difference_as_percent_of_the_mean_size": 8.0, "mean_absolute_difference_in_changes_between_members_as_percent_of_their_mean_size": null}, "LC-ωPBE-D3(BJ) against ωB97M-V": {"on_each_member's_sign": {"agree": 3, "disagree": 0}, "on_each_pair's_order": {"agree": 0, "disagree": 0, "too_close_to_tell": 3}, "mean_difference": 5.6, "mean_absolute_difference_as_percent_of_the_mean_size": 17.2, "mean_absolute_difference_in_changes_between_members_as_percent_of_their_mean_size": null}, "ωB97M-V in C-PCM against ωB97M-V": {"on_each_member's_sign": {"agree": 3, "disagree": 0}, "on_each_pair's_order": {"agree": 0, "disagree": 0, "too_close_to_tell": 3}, "mean_difference": 0.533, "mean_absolute_difference_as_percent_of_the_mean_size": 5.1, "mean_absolute_difference_in_changes_between_members_as_percent_of_their_mean_size": null}}}, {"quantity": "the path's highest free energy above the separate reactants at 25 °C, in kJ/mol", "methods_and_checks": ["Each cluster is a free molecule, whose name gives the bond that breaks after a dash, or as atoms 1 and 2 of its SMILES, and one step's rate isn't a film's etch rate. The functionals' values are def2-TZVPD single points by PySCF 2.15.1, in SMD water unless another continuum is named, on B3LYP-D4's structures, which a learned potential proposed, and with B3LYP-D4's vibrations. Any CCSD(T) is Psi4 1.11's DLPNO, with MP2's correction to the basis limit and ωB97M-V's solvation. The separate reactants are the cluster alone, and the etchant with its waters, each at 1 mol/L but for water, which is pure. Every method's barrier is along the path whose top is the lowest found by ωB97M-V, though it may start from a minimum beside that path, and every method's highest free energy is on that same path, which needn't be the lowest by the other methods. These calculations missed their check against measurements. ωB97M-V's barriers are 13 kJ/mol (17%) off on average for molecules in water, and order 49 of 53 clearly different pairs rightly, but its differences are about as far off as the measured ones are large. Against films' etch rates it's 27 kJ/mol (30%) off for Si, Ge and their compounds, and 44 (54%) too low for metals' oxides. It orders only 24 of 35 clear pairs of films rightly, and wrongly makes nitride faster than silica in dilute HF, and Ge slower than Si in H₂O₂."], "members": [{"member": "SiF₃–OSiH₃", "ωB97M-V": 33.1, "PBE0-D3(BJ)": 37.5, "r²SCAN-D4": 27.8, "LC-ωPBE-D3(BJ)": 40.5, "ωB97M-V in C-PCM": 33.4}, {"member": "SiF₃–NHSiH₃", "ωB97M-V": 33.3, "PBE0-D3(BJ)": 34.6, "r²SCAN-D4": 29.1, "LC-ωPBE-D3(BJ)": 36.4, "ωB97M-V in C-PCM": 31.6}, {"member": "SiF₃–N(SiH₃)₂", "ωB97M-V": 31.0, "PBE0-D3(BJ)": 37.9, "r²SCAN-D4": 29.5, "LC-ωPBE-D3(BJ)": 37.3, "ωB97M-V in C-PCM": 34.0}], "agreement": {"margin": 4.0, "all methods": {"on_each_member's_sign": {"agree": 3, "disagree": 0}, "on_each_pair's_order": {"agree": 0, "disagree": 0, "too_close_to_tell": 3}}, "PBE0-D3(BJ) against ωB97M-V": {"on_each_member's_sign": {"agree": 3, "disagree": 0}, "on_each_pair's_order": {"agree": 0, "disagree": 0, "too_close_to_tell": 3}, "mean_difference": 4.2, "mean_absolute_difference_as_percent_of_the_mean_size": 12.9, "mean_absolute_difference_in_changes_between_members_as_percent_of_their_mean_size": null}, "r²SCAN-D4 against ωB97M-V": {"on_each_member's_sign": {"agree": 3, "disagree": 0}, "on_each_pair's_order": {"agree": 0, "disagree": 0, "too_close_to_tell": 3}, "mean_difference": -3.67, "mean_absolute_difference_as_percent_of_the_mean_size": 11.3, "mean_absolute_difference_in_changes_between_members_as_percent_of_their_mean_size": null}, "LC-ωPBE-D3(BJ) against ωB97M-V": {"on_each_member's_sign": {"agree": 3, "disagree": 0}, "on_each_pair's_order": {"agree": 0, "disagree": 0, "too_close_to_tell": 3}, "mean_difference": 5.6, "mean_absolute_difference_as_percent_of_the_mean_size": 17.2, "mean_absolute_difference_in_changes_between_members_as_percent_of_their_mean_size": null}, "ωB97M-V in C-PCM against ωB97M-V": {"on_each_member's_sign": {"agree": 3, "disagree": 0}, "on_each_pair's_order": {"agree": 0, "disagree": 0, "too_close_to_tell": 3}, "mean_difference": 0.533, "mean_absolute_difference_as_percent_of_the_mean_size": 5.1, "mean_absolute_difference_in_changes_between_members_as_percent_of_their_mean_size": null}}}]}